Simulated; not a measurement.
{"material": "R-3m YOF(0001) on P2₁/m PbTi₃O₇(001)", "family": "junctions of semiconductors and insulators", "design": {"substrate": "PbTi3O7", "film": "YOF", "fit": 1}, "method": "One abrupt interface between two stoichiometric slabs in vacuum, at 0 K, with the film strained to the substrate. Indices are on the axes of each space group's standard setting. Each crystal was relaxed beforehand in r²SCAN+rVV10 in VASP. The learned potential PET-MAD ranked its faces and endings, and with D3 chose the arrangement, and but for magnetic metals and some other magnets set the film's thinning and inner displacements and each slab's far face, which DFT holds as they are. r²SCAN+rVV10 in our DFT code (PAW, 480 eV, dipole correction) relaxed up to 6 Å on each side of the interface, and the same atoms of each slab alone, for up to three pairs of endings. The values are those of the pair with the highest work of separation less the cost of its two cuts, which is the potential's less what the bare slabs gain in DFT. Band edges are those of the unstrained bulk crystals in HSE06, plus any spin–orbit shift from r²SCAN in VASP, lined up by the atoms' potentials in each slab's middle, and followed to the interface along any field there.", "check_against_measurements": {"summary": "The valence offsets were compared with published measurements on 103 pairs, whatever face was measured, and the conduction offsets on 40, many of them derived from measured gaps. They were 0.91 and 0.93 eV off (root mean square). Half of the valence offsets were within 0.38 eV, but 19 missed by over 1 eV, and the worst by 3.9 eV. Sorted afterwards, those with a face that is said to be made neutral by a partly filled plane, or with a warning of a field, did no better than predicting no change, and those with a gap of over 6 eV were about 1.2 eV off. The work and the dipole are unchecked. About a fifth of the library was added after this comparison: most of its magnets, ordered alloys and semimetals, every crystal of over 24 atoms, and those with Pr, Nd or a noble gas.", "properties": {"valence offset": {"bar": "missed, with a mean error in a change of 0.92 eV, against a bar of 0.35 and 1.76 for predicting no change", "least_change_taken_as_resolved": "0.95 eV"}, "conduction offset": {"bar": "missed, with a mean error in a change of 0.70 eV, against a bar of 0.35 and 1.42 for predicting no change", "least_change_taken_as_resolved": "0.95 eV"}}}, "known_limit": "Our DFT code often warns that a k-mesh, which is shifted off Γ, lacks the crystal's symmetry. For 107 bulk crystals with that warning, the HSE06 gaps were within 0.1 eV of VASP's. Its effect on the slabs is untested.", "warnings": ["Nothing tests how far the two crystals would react in time, or whether this interface could be grown. Other faces, endings or oxygen contents can give very different values."], "substrate": {"formula": "PbTi3O7", "space_group": "P2_1/m", "lattice_lengths_A": [6.585, 3.808, 10.722], "face": "(001)", "cells_in_the_ending": 1, "outer_planes_before_relaxing": "O, TiO at 0.8 Å, O at 1.0 Å, Ti at 1.6 Å", "on_the_relaxed_bare_face": "each element's outermost atom lies at a depth of 0.0 Å for O, 0.7 Å for Ti and 5.8 Å for Pb", "hse06_gap_eV": 3.29, "r2scan_rvv10_gap_without_spin_orbit_coupling_eV": 2.32, "spin_orbit_coupling_included": true, "bare_ionisation_energy_eV": 7.19, "bare_electron_affinity_eV": 3.9}, "film": {"formula": "YOF", "space_group": "R-3m", "lattice_lengths_A": [3.786, 3.786, 18.832], "face": "(0001)", "cells_in_the_ending": 1, "outer_planes_before_relaxing": "F, Y at 1.0 Å, O at 1.6 Å", "on_the_relaxed_bare_face": "each element's outermost atom lies at a depth of 0.0 Å for F, 1.1 Å for Y and 1.6 Å for O", "note": "The lattice lengths are the unstrained crystal's, and the bare levels the strained film's.", "hse06_gap_eV": 6.66, "r2scan_rvv10_gap_without_spin_orbit_coupling_eV": 5.47, "spin_orbit_coupling_included": true, "bare_ionisation_energy_eV": 7.51, "bare_electron_affinity_eV": 0.85}, "fit": "2 cells of YOF(0001) on 1 of PbTi₃O₇(001), with [1-210] along [010], in 25.1 Å² and 80 atoms; the film is strained by +0.6% and +0.4% in the plane and −0.4% along its normal", "values": {"valence_offset_eV": -0.79, "conduction_offset_eV": 2.58, "work_of_separation_J_per_m2": 1.21, "shortest_distance_across_A": 2.0, "interface_dipole_eV": -0.48, "alignment": "straddling (type I), with the lower conduction edge in PbTi₃O₇ and the higher valence edge in PbTi₃O₇"}, "standard_errors": {}, "definitions": {"valence_offset_eV": "The film's valence edge less the substrate's.", "conduction_offset_eV": "The film's conduction edge less the substrate's.", "work_of_separation_J_per_m2": "The energy to part the interface into two relaxed slabs, with the film still strained.", "shortest_distance_across_A": "The shortest distance between an atom of the substrate and one of the film.", "interface_dipole_eV": "How far joining raises the film's levels against the substrate's, from where a common vacuum level puts them."}, "search": ["the learned potential PET-MAD, with D3's dispersion, relaxed 32 placings of 2 pairs of endings, and has a work of separation of 1.26 J/m² for this one", "PbTi₃O₇ ends, before relaxing and in one cell of its face, in O, TiO at 0.8 Å, O at 1.0 Å, Ti at 1.6 Å", "YOF ends, before relaxing and in one cell of its face, in F, Y at 1.0 Å, O at 1.6 Å"], "other_endings": ["in the same DFT with PbTi₃O₇ ending in PbO, TiO at 0.9 Å, O at 1.3 Å, O₂ at 2.5 Å, which ranks 0.55 J/m² behind: valence offset −0.72 eV, conduction offset +2.66 eV, dipole +0.71 eV and work of separation 0.65 J/m², with a bare ionisation energy of 6.08 eV for PbTi₃O₇ and Y–O nearest across (its joined cell's furthest atom, of Pb, moved 0.77 Å)"], "bonding": "shortest distance across 2.00 Å (F–Ti, the film's atom first); contacts within 1.17 times their covalent radii and 0.7 Å of both atoms' shortest: F–Ti 4.0 per nm² at 2.00 Å, Y–O 4.0 per nm² at 2.40 Å", "structure": {"cell_A": [[3.808, 0.0, 0.0], [0.0, 6.585, 0.0], [0.0, 0.0, 53.76]], "symbols": "O Pb Ti O O O O Ti Pb O O Ti O O Ti O O Ti O O Ti O O Pb Ti O O O O Ti Pb O O Ti O O Ti O O Ti O O Ti O F Y O O Y F F Y O O Y F F Y O O Y F F Y O O Y F F Y O O Y F F Y O O Y F", "substrate_atoms": 44, "positions_from_the_learned_potential_A": [[2.85, 1.17, 7.33], [0.95, 2.67, 7.59], [2.85, 6.39, 8.54], [0.95, 6.57, 8.83], [2.85, 4.56, 8.49], [0.95, 2.52, 9.9], [2.85, 0.56, 10.36], [0.95, 0.78, 10.62], [2.85, 3.82, 10.74], [0.95, 5.47, 11.35], [0.95, 1.13, 12.52], [0.95, 5.73, 13.14], [0.95, 3.81, 13.43], [2.86, 5.81, 13.54], [0.95, 2.18, 14.11], [2.86, 1.92, 14.57], [0.95, 0.09, 15.02], [2.86, 6.42, 15.48], [0.95, 2.79, 16.04], [2.86, 4.78, 16.16], [2.86, 2.87, 16.45], [2.86, 0.89, 17.07], [2.86, 3.15, 18.24], [0.95, 4.88, 18.5], [2.86, 1.28, 19.03], [0.95, 1.48, 19.31], [2.86, 6.07, 19.51], [0.95, 4.05, 20.68], [2.86, 2.05, 20.88], [0.95, 2.26, 21.17], [2.86, 5.24, 21.7], [0.95, 0.38, 21.95], [0.95, 2.63, 23.12], [0.95, 0.64, 23.76], [0.96, 5.31, 24.01], [2.86, 0.7, 24.16], [0.95, 3.68, 24.67], [2.86, 3.52, 25.13], [0.96, 1.56, 25.61], [2.86, 1.23, 26.14], [0.96, 4.27, 26.63], [2.87, 6.21, 26.83], [2.84, 4.27, 26.93], [2.86, 2.47, 27.55], [2.86, 2.25, 46.43], [0.96, 1.15, 45.38], [0.96, 3.35, 44.81], [0.95, 1.15, 43.13], [2.86, 0.06, 42.57], [2.86, 2.25, 41.52], [2.86, 0.05, 40.16], [2.86, 2.25, 39.12], [0.95, 1.15, 38.57], [2.86, 2.25, 36.86], [0.95, 1.15, 36.31], [0.95, 3.35, 35.27], [0.95, 1.16, 33.88], [2.86, 0.06, 32.88], [2.86, 2.25, 32.26], [2.86, 0.03, 30.65], [2.86, 2.18, 29.94], [0.96, 1.05, 29.08], [0.96, 5.54, 46.43], [2.86, 4.44, 45.38], [2.86, 0.06, 44.81], [2.86, 4.44, 43.13], [0.95, 3.35, 42.57], [0.95, 5.54, 41.52], [0.95, 3.35, 40.16], [0.95, 5.54, 39.12], [2.86, 4.44, 38.57], [0.95, 5.54, 36.86], [2.86, 4.44, 36.31], [2.86, 0.05, 35.27], [2.86, 4.44, 33.88], [0.95, 3.33, 32.81], [0.95, 5.54, 32.32], [0.95, 3.37, 30.51], [0.95, 5.59, 30.11], [2.86, 4.61, 28.91]], "relaxed_positions_A": [[2.85, 1.17, 7.33], [0.95, 2.67, 7.59], [2.85, 6.39, 8.54], [0.95, 6.57, 8.83], [2.85, 4.56, 8.49], [0.95, 2.52, 9.9], [2.85, 0.56, 10.36], [0.95, 0.78, 10.62], [2.85, 3.82, 10.74], [0.95, 5.47, 11.35], [0.95, 1.13, 12.52], [0.95, 5.73, 13.14], [0.95, 3.81, 13.43], [2.86, 5.81, 13.54], [0.95, 2.18, 14.11], [2.86, 1.92, 14.57], [0.95, 0.09, 15.02], [2.86, 6.42, 15.48], [0.95, 2.79, 16.04], [2.86, 4.78, 16.16], [2.86, 2.87, 16.45], [2.86, 0.89, 17.07], [2.86, 3.15, 18.24], [0.95, 4.88, 18.5], [2.86, 1.28, 19.03], [0.95, 1.48, 19.31], [2.86, 6.07, 19.51], [0.95, 4.05, 20.68], [2.86, 2.05, 20.88], [0.95, 2.26, 21.17], [2.86, 5.24, 21.7], [0.95, 0.38, 21.95], [0.95, 2.63, 23.12], [0.95, 0.65, 23.76], [0.95, 5.31, 24.01], [2.86, 0.71, 24.17], [0.95, 3.69, 24.68], [2.86, 3.52, 25.14], [0.95, 1.58, 25.61], [2.86, 1.25, 26.16], [0.95, 4.29, 26.64], [2.86, 6.23, 26.86], [2.86, 4.28, 26.94], [2.86, 2.48, 27.56], [2.86, 2.25, 46.4], [0.96, 1.14, 45.35], [0.96, 3.34, 44.78], [0.95, 1.14, 43.1], [2.86, 0.05, 42.54], [2.86, 2.24, 41.49], [2.86, 0.05, 40.13], [2.86, 2.24, 39.1], [0.96, 1.15, 38.55], [2.86, 2.24, 36.83], [0.95, 1.15, 36.28], [0.95, 3.34, 35.24], [0.95, 1.15, 33.88], [2.86, 0.06, 32.88], [2.86, 2.24, 32.26], [2.86, 0.02, 30.65], [2.86, 2.17, 29.94], [0.95, 1.03, 29.08], [0.96, 5.54, 46.4], [2.86, 4.44, 45.35], [2.86, 0.05, 44.78], [2.86, 4.44, 43.1], [0.95, 3.34, 42.54], [0.95, 5.54, 41.49], [0.96, 3.34, 40.13], [0.96, 5.54, 39.1], [2.86, 4.44, 38.55], [0.95, 5.53, 36.83], [2.86, 4.44, 36.28], [2.86, 0.05, 35.24], [2.86, 4.43, 33.88], [0.95, 3.32, 32.8], [0.95, 5.53, 32.32], [0.95, 3.36, 30.51], [0.95, 5.58, 30.11], [2.86, 4.61, 28.91]], "largest_force_eV_per_A": 0.036}, "run_times": ["structure search with the learned potential PET-MAD and D3 (80 atoms): 183 s on 16 vCPUs (Intel Xeon).", "r²SCAN+rVV10 potentials and edges of a bulk crystal in our DFT code, 2 runs (6 to 22 atoms): 11 to 18 s each on 16 vCPUs (AMD EPYC).", "HSE06 band edges of a bulk crystal in our DFT code (22 atoms): 10 s on 60 vCPUs (AMD EPYC).", "HSE06 band edges of a bulk crystal in our DFT code (6 atoms): 9 s on 16 vCPUs (AMD EPYC).", "r²SCAN+rVV10 relaxation of a slab in our DFT code, 5 runs (36 to 80 atoms): 35 to 177 s each on 16 vCPUs (AMD EPYC).", "r²SCAN+rVV10 single point of a slab in our DFT code, 5 runs (36 to 80 atoms): 11 to 77 s each on 16 vCPUs (AMD EPYC)."]}